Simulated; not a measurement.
{"material": "amorphous Si₈₁Sr₁₃Ta₆ oxide", "family": "silicate, aluminate and oxynitride glasses", "design": {"Al": 0, "Mg": 0, "Sr": 13, "La": 0, "Y": 0, "Sc": 0, "Ta": 6, "Ti": 0, "nitrogen": 0}, "nominal_atomic_percent": {"Si": 27.93, "Sr": 4.48, "Ta": 2.07, "O": 65.52}, "method": "One small cell of this glass, which a learned potential quenched from the melt. r²SCAN in the DFT code relaxed the atoms without spin, in a cell whose volume the potential had set, and HSE06 was run on the result. A gap lies between a cell's highest filled and lowest empty levels at Γ, so tail and defect states count. The formation energy is from the elements' crystals and O₂ and N₂ molecules, with no correction. The quench is many orders of magnitude faster than any real melt's, and the glass has no hydrogen or pores, so a deposited film may be denser or lighter. This composition may crystallise or unmix when it is really melted.", "check_against_measurements": "None of these values has been checked against measurements.", "atoms_in_the_cell": {"O": 53, "Si": 22, "Sr": 4, "Ta": 2}, "shows_crystalline_order": false, "formation_energy_ev_per_atom": -2.985, "r2scan_gap_ev": 4.561, "hse06_gap_ev": 5.747, "relaxation": {"converged": true, "steps": 21, "energy_change_ev": -0.317, "largest_force_left_ev_per_angstrom": 0.03}, "structure_from_the_learned_potential": {"cubic_cell_side_angstrom": 10.725, "positions_angstrom": {"O": [[8.165, 9.232, 4.458], [6.089, 10.554, 0.206], [8.413, 1.23, 3.726], [9.967, 0.209, 5.523], [6.38, 3.263, 0.733], [5.55, 9.329, 3.729], [0.867, 6.261, 4.23], [7.154, 4.114, 8.586], [10.099, 1.406, 9.351], [9.211, 1.32, 0.959], [0.016, 5.349, 1.88], [0.425, 1.871, 7.149], [2.135, 9.075, 6.747], [3.227, 9.859, 10.249], [2.575, 1.776, 3.731], [3.93, 2.715, 1.652], [7.252, 5.16, 3.262], [6.461, 6.52, 7.887], [6.399, 0.298, 5.661], [2.447, 6.426, 1.97], [1.742, 3.475, 5.598], [8.582, 0.753, 7.53], [10.328, 8.165, 3.241], [0.007, 9.917, 7.939], [5.187, 8.912, 8.341], [4.474, 7.737, 0.605], [0.012, 2.414, 3.958], [7.654, 8.854, 7.271], [4.639, 5.206, 0.999], [6.904, 8.095, 9.875], [10.552, 8.097, 5.934], [0.844, 7.287, 8.189], [1.903, 9.207, 4.108], [4.845, 4.494, 7.41], [8.931, 4.431, 0.26], [3.839, 10.514, 5.352], [6.453, 7.104, 4.954], [5.125, 1.164, 3.46], [4.8, 6.887, 2.991], [3.933, 7.918, 5.223], [1.177, 0.68, 0.316], [1.43, 9.135, 1.511], [2.796, 5.506, 8.756], [0.504, 5.574, 10.084], [2.675, 3.004, 7.956], [8.99, 6.349, 4.85], [1.921, 4.155, 3.133], [0.443, 3.119, 0.423], [4.307, 3.509, 9.848], [7.106, 4.828, 5.956], [0.584, 4.59, 7.657], [10.678, 10.7, 3.006], [3.312, 0.167, 1.852]], "Si": [[0.674, 8.593, 7.232], [9.948, 0.974, 4.089], [3.688, 4.148, 8.494], [5.21, 7.788, 4.236], [6.438, 4.93, 7.422], [4.019, 6.561, 1.642], [1.178, 5.765, 8.641], [5.244, 10.717, 4.584], [6.622, 8.088, 8.25], [7.446, 5.82, 4.683], [4.827, 3.601, 0.67], [10.306, 7.214, 4.591], [2.266, 10.319, 0.752], [10.583, 1.602, 0.17], [1.304, 3.215, 7.113], [10.192, 0.751, 7.847], [2.92, 9.181, 5.363], [0.755, 9.288, 2.981], [1.32, 5.602, 2.811], [3.736, 1.485, 2.654], [10.498, 4.621, 0.429], [1.553, 2.946, 4.109]], "Sr": [[7.565, 1.992, 9.663], [7.005, 5.642, 10.534], [7.867, 10.174, 2.182], [8.275, 3.276, 2.405]], "Ta": [[8.107, 10.21, 5.963], [5.049, 9.215, 10.246]]}}, "structure_relaxed_by_dft": {"cubic_cell_side_angstrom": 10.725, "positions_angstrom": {"O": [[8.176, 9.28, 4.543], [5.969, 9.948, 0.654], [8.456, 1.172, 3.901], [10.061, 0.197, 5.613], [6.384, 3.148, 0.661], [5.579, 9.452, 3.792], [0.819, 6.243, 4.177], [7.173, 4.651, 8.574], [10.231, 1.394, 9.347], [9.262, 1.24, 0.975], [10.688, 5.277, 1.859], [0.571, 1.857, 7.156], [2.149, 8.989, 6.791], [3.191, 9.601, 10.389], [2.539, 1.75, 3.671], [3.89, 2.462, 1.438], [7.318, 5.152, 3.127], [6.208, 6.85, 7.413], [6.359, 0.435, 5.696], [2.401, 6.347, 1.911], [1.893, 3.459, 5.613], [8.671, 0.954, 7.495], [10.269, 8.2, 3.28], [0.001, 9.907, 7.933], [5.253, 9.19, 8.39], [4.473, 7.192, 0.262], [0.033, 2.429, 4.064], [7.684, 9.064, 7.3], [4.672, 4.959, 1.475], [6.843, 7.908, 9.726], [10.562, 8.046, 5.94], [0.734, 7.287, 8.229], [1.871, 9.178, 4.178], [4.835, 4.614, 7.403], [8.928, 4.287, 0.213], [3.794, 10.537, 5.39], [6.463, 7.137, 4.676], [5.073, 1.231, 3.491], [4.708, 7.225, 2.775], [3.968, 7.939, 5.196], [1.232, 0.601, 0.367], [1.351, 9.05, 1.578], [2.755, 5.616, 8.727], [0.459, 5.492, 10.061], [2.746, 3.088, 8.032], [8.961, 6.331, 4.802], [1.912, 4.135, 3.121], [0.473, 3.048, 0.464], [4.357, 3.829, 9.903], [7.004, 4.901, 5.852], [0.619, 4.578, 7.617], [0.003, 0.006, 3.073], [3.281, 10.716, 1.971]], "Si": [[0.649, 8.576, 7.24], [10.024, 0.971, 4.195], [3.707, 4.304, 8.507], [5.192, 7.897, 4.138], [6.365, 5.226, 7.323], [3.985, 6.415, 1.608], [1.135, 5.769, 8.629], [5.203, 0.079, 4.639], [6.581, 8.229, 8.139], [7.421, 5.827, 4.553], [4.837, 3.528, 0.696], [10.272, 7.201, 4.592], [2.251, 10.187, 0.835], [10.637, 1.523, 0.19], [1.41, 3.222, 7.13], [10.262, 0.773, 7.814], [2.924, 9.164, 5.405], [0.732, 9.286, 3.054], [1.268, 5.561, 2.775], [3.701, 1.396, 2.618], [10.49, 4.517, 0.415], [1.582, 2.943, 4.135]], "Sr": [[7.86, 2.503, 9.411], [7.014, 5.713, 0.1], [7.951, 10.108, 2.238], [8.187, 3.121, 2.412]], "Ta": [[8.089, 10.369, 5.943], [5.001, 8.925, 10.282]]}}, "run_times": ["a learned potential's quench at 7 K/ps in LAMMPS, 4 melts to a run, 4 runs (400 atoms): 3,422 to 3,495 s each on 4 vCPUs (AMD EPYC).", "a learned potential's quench of 6 small cells in LAMMPS (79 atoms): 175 s on 4 vCPUs (AMD EPYC).", "r²SCAN relaxation, 6 runs (79 to 81 atoms): 57 to 227 s each on 16 vCPUs (AMD EPYC, Intel Xeon).", "r²SCAN single point, 6 runs (79 to 81 atoms): 7 to 16 s each on 16 vCPUs (AMD EPYC, Intel Xeon).", "HSE06 single point, 6 runs (79 to 81 atoms): 13 to 47 s each on 16 vCPUs (AMD EPYC, Intel Xeon)."]}